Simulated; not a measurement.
{"formula": "IrSiSe", "space_group": "P2_1/c", "property": "lattice thermal conductivity", "of": {"temperature_K": 600}, "method": {"name": "the phonons' Boltzmann equation with three-phonon, four-phonon and isotope scattering, and wave-like tunnelling between branches, on forces from r²SCAN", "program": "The DFT code, phono3py 4.13 and FourPhonon 1.3, with our own scripts for the force constants", "known_error": "In our test of r²SCAN near 300 K on 44 crystals that are bonded in three dimensions, it lay typically 13% above single crystals' measured values and 50% above polycrystals', and one in ten was off by a factor of 2."}, "notes": ["The conductivity is a mean over directions, for the perfect lattice as it is at 0 K, whether or not that survives to this temperature.", "The force constants were fitted to the forces in 118 randomly displaced supercells, with Born charges found by perturbation theory with r²SCAN.", "The strongest bonds set the cubic forces' share, which says little of a loosely held atom.", "The carriers' medians are weighted by the heat that each mode carries, and that of the free path needn't be the product of the other two. These medians follow whichever modes still carry the heat, so more scattering can raise them.", "Branches are counted from the lowest at each wavevector.", "The phonons' mesh has 729 wavevectors, and a listed mode's share of the heat is that of all its equivalent wavevectors together. The modes nearest Γ also stand for the longer waves that the mesh misses, so their shares, and those of the lowest frequencies, depend on the mesh.", "Tunnelling between branches is in the conductivity, and is left out of the shares of the heat and of the medians.", "The grains' walls are taken to scatter every phonon. The values by axis within one grain include tunnelling.", "The crystal is taken as perfectly ordered, and any mixing of its elements on one kind of site, as in a solid solution, would usually lower the conductivity, and greatly if their masses differ widely.", "Wavevectors q are in the reciprocal axes of the conventional cell.", "The values leave out spin–orbit coupling.", "The remaining notes are on the crystal's structure and ground state.", "The gap in r²SCAN is typically 20 to 30% too narrow, by our tests."], "values": {"conductivity_W_per_m_K": 12, "conductivity_by_axis_W_per_m_K": {"a": 10, "b": 13, "c": 12}, "isotopically_pure_conductivity_W_per_m_K": 12, "conductivity_in_100_nm_grains_W_per_m_K": 6.6, "conductivity_by_axis_within_one_100_nm_grain_W_per_m_K": {"a": 5.5, "b": 7.5, "c": 6.8}, "frequency_below_which_heat_is_carried_in_100_nm_grains_cm-1": {"50%": 81, "90%": 145}, "percent_of_heat_by_the_lowest_three_branches_in_100_nm_grains": 73, "lattice_thermal_diffusivity_mm2_per_s": 5.1, "isochoric_heat_capacity_MJ_per_m3_K": 2.31, "heat_carriers": {"median_free_path_nm": 77, "median_speed_km_per_s": 2.8, "median_lifetime_ps": 26, "percent_of_heat_capacity_that_carries_half_the_heat": 1.4}, "frequency_below_which_heat_is_carried_cm-1": {"50%": 66, "90%": 121}, "percent_of_heat_by_frequency_cm-1": {"0 to 20": 6, "20 to 40": 15, "40 to 60": 20, "60 to 80": 25, "80 to 100": 17, "100 to 120": 7, "120 to 140": 4, "140 to 160": 2, "over 160": 4}, "percent_of_heat_by_branch": {"1": 33, "2": 25, "3": 25, "4": 4, "5": 2, "6": 2, "7 to 36": 8}, "modes_that_carry_the_most_heat": [{"branch": 1, "at": "q = (1/9, 0, 0)", "equivalent_wavevectors": 2, "frequency_cm-1": 18, "speed_km_per_s": 2.8, "lifetime_ps": 280, "percent_of_heat": 1.8}, {"branch": 3, "at": "q = (1/9, 0, −1/9)", "equivalent_wavevectors": 2, "frequency_cm-1": 38, "speed_km_per_s": 5.1, "lifetime_ps": 77, "percent_of_heat": 1.8}, {"branch": 3, "at": "q = (0, 1/9, 1/9)", "equivalent_wavevectors": 4, "frequency_cm-1": 48, "speed_km_per_s": 5.3, "lifetime_ps": 43, "percent_of_heat": 1.8}, {"branch": 3, "at": "q = (0, 1/9, 0)", "equivalent_wavevectors": 2, "frequency_cm-1": 36, "speed_km_per_s": 5.8, "lifetime_ps": 54, "percent_of_heat": 1.5}, {"branch": 3, "at": "q = (1/9, 1/9, 0)", "equivalent_wavevectors": 4, "frequency_cm-1": 47, "speed_km_per_s": 5.1, "lifetime_ps": 40, "percent_of_heat": 1.5}, {"branch": 1, "at": "q = (0, 0, 1/9)", "equivalent_wavevectors": 2, "frequency_cm-1": 19, "speed_km_per_s": 3.1, "lifetime_ps": 180, "percent_of_heat": 1.4}, {"branch": 3, "at": "q = (0, 0, 1/9)", "equivalent_wavevectors": 2, "frequency_cm-1": 36, "speed_km_per_s": 5.4, "lifetime_ps": 54, "percent_of_heat": 1.3}, {"branch": 3, "at": "q = (1/9, 1/9, −1/9)", "equivalent_wavevectors": 4, "frequency_cm-1": 54, "speed_km_per_s": 5.3, "lifetime_ps": 29, "percent_of_heat": 1.2}], "heat_capacity_weighted_anharmonic_linewidth_percent_of_frequency": 0.92, "cubic_forces_at_classical_thermal_displacements_percent_of_harmonic": 17, "four_phonon_percent_of_heat_carrying_phonons_scattering": 4, "tunnelling_percent_of_conductivity": 1}, "structure": {"cell": {"a": 6.073, "b": 6.058, "c": 6.115, "beta": 112.23}, "sites": [["Ir", "4e", 0.2195, 0.0107, 0.2064], ["Si", "4e", 0.1518, 0.1384, 0.8237], ["Se", "4e", 0.3402, 0.6157, 0.1388]], "relaxed_in": "r²SCAN", "starting_structure": "a guess, made by putting other elements into another crystal's structure, and relaxing or resizing it with learned potentials"}, "ground_state": {"method": "r²SCAN", "program": "dft", "energy_above_hull_meV_per_atom": 0, "magnetic_order": "none"}, "notes_on_the_results": {"notes": ["The conductivity would be 4% higher without four-phonon scattering, and 1% lower in the relaxation-time approximation.", "Our own correction for the longest sound waves, which phono3py's mesh samples poorly, gives 10% of the conductivity.", "By the fitted force constants, the lowest optical mode at Γ is 108 cm⁻¹, with 67% of its kinetic energy on Ir and 25% on Se; and the lowest mode of the waves that double the cell, at q = (1/2, 0, 0), is 65 cm⁻¹, moving the atoms mostly along c, with 69% of its kinetic energy on Ir, 21% on Se and 10% on Si. A mode can be low because its atoms are heavy, so these shares needn't show which atom is held most loosely.", "A separate calculation of its harmonic spectrum, by frozen waves, found no imaginary mode at its own wavevectors."]}, "run_times": {"this_property": ["Drawing of randomly displaced supercells: 2 s on 4 vCPUs (AMD EPYC).", "r²SCAN single point, 88 runs: from 7 s (48 atoms, 2×2×2 k-mesh) to 28 s (60 atoms, 16 k-points) on 16 vCPUs, summing to 22 min.", "r²SCAN single point, 34 runs: from 17 s (36 atoms, 2×2×2 k-mesh) to 28 s (36 atoms, 12 k-points) on 4 vCPUs (AMD EPYC), summing to 12 min.", "r²SCAN DFPT permittivity and Born charges with their ground state (12 atoms, 5×5×5 k-mesh, further k-points of its own for the field's response): 63 s on 16 vCPUs (AMD EPYC).", "phono3py and FourPhonon, phonon Boltzmann transport with three-phonon scattering and randomly sampled four-phonon processes, after a fit of force constants to given forces (12 atoms, 729 three-phonon q-points): 5.3 min on 16 vCPUs (AMD EPYC).", "Together these used 8.5 vCPU-hours."]}}